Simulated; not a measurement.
{"formula": "FrPdPo", "space_group": "C2/m", "property": "orbital make-up of the electronic states", "method": {"name": "r²SCAN+rVV10, with Löwdin's projections of the states", "program": "our DFT code", "known_error": "In our tests on 61 crystals, our DFT code and VASP agreed within 0.05 eV on a centre and 1 point on a share nine times in ten, but another choice of orbitals often changes a share by 10 to 60% of itself, and typically moves a centre by 0.1 eV, or by 0.3 for an early metal's d and 0.7 for a metal's p."}, "notes": ["Our DFT code projects the states on free atoms' orbitals, made orthogonal by Löwdin's method, and our own script averages over energy, so counts and shares are approximate.", "A shell's centre is the mean energy of the middle 80% of its filled states, over all its element's atoms, and its marks are the means around their 10% and 90% points. Its count includes its share of the bonds, so a formally empty shell has one too.", "Energies are from the Fermi level, and states are counted down to −12 eV, or −17 for Po 6p. A shell may have gaps between its marks, so its centre is a mean and needn't be a level. Weight in a distant band can pull a mark far out, and the centre too.", "Densities of states are of both spins, and are converged to about 5%, except beside narrow peaks and in dips. Those at the Fermi level are averaged over about 0.1 eV, so beside a steep edge they take in its tail.", "The empty d shell of Fr isn't projected on, though those of Ca, Sr and Ba are. So the other atoms' figures take in part of that weight, and can read up to about a fifth higher than they would beside one of those three.", "The rest of the states lies in shells that aren't named, such as most elements' outer s, or in no orbital, as between the atoms. Most metals' empty p shells aren't projected on, so their neighbours' counts and shares take in part of that weight.", "These states are calculated without spin–orbit coupling, which would split Po 6p.", "The remaining notes are on the crystal's structure and ground state.", "Nearly all the compounds of Fr and Po from which the hull is built are copies of like elements' compounds, so a missing competing phase is likelier than usual."], "values": {"filled_shells": {"Pd 4d": {"electrons_per_atom": 9.4, "centre_eV": -2.3, "lower_mark_eV": -3.9, "upper_mark_eV": -1.0}, "Po 6p": {"electrons_per_atom": 4.6, "centre_eV": -2.38, "lower_mark_eV": -4.4, "upper_mark_eV": -0.5}}, "states_at_the_fermi_level_per_eV_per_atom": 0.35, "mean_states_per_eV_per_atom_in_ranges_from_the_fermi_level": {"−1.5 to 0 eV": 0.72, "−0.3 to 0 eV": 0.46, "0 to 0.3 eV": 0.29, "0 to 1.5 eV": 0.21}, "shares_at_the_fermi_level_percent": {"Po 6p": 51, "Pd 4d": 37, "the rest": 11}, "states_at_the_fermi_level_per_eV_per_atom_of_its_element": {"Pd 4d": 0.4, "Po 6p": 0.54}}, "structure": {"cell": {"a": 14.652, "b": 4.7, "c": 6.945, "beta": 110.22}, "sites": [["Fr", "4i", 0.1132, 0, 0.2888], ["Pd", "4i", 0.2102, 0, 0.8969], ["Po", "4i", 0.3822, 0, 0.2312]], "relaxed_in": "r²SCAN+rVV10", "starting_structure": "a guess, made by putting other elements into another crystal's structure, with its cell estimated from like compounds, by learned potentials and a fit to DFT's volumes"}, "ground_state": {"method": "r²SCAN+rVV10", "program": "our DFT code", "energy_above_hull_meV_per_atom": 33, "magnetic_order": "none"}, "notes_on_the_results": {"notes": ["Within 1.5 eV of the Fermi level the density of states, per eV and atom and averaged over about 0.1 eV, is highest (1.83) at the lower end of that range. Within 1.5 eV of the Fermi level it is lowest (0.13) at the upper end of that range.", "The remaining notes are on the crystal's structure and ground state.", "The crystal's relaxation began in space group P-1 with 6 atoms in the primitive cell, and ended within 0.03 Å of the higher symmetry of space group C2/m."]}, "run_times": {"this_property": ["Our DFT code, r²SCAN+rVV10 single point with density of states (6 atoms, 240 k-points, 1,500-point k-mesh for the density of states): 40 s on 16 vCPUs (AMD EPYC)."]}}